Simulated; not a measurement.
{"material": "amorphous As₂₆Se₇₄", "family": "chalcogenide glasses", "design": {"Ge": 0, "As": 26, "Sb": 0, "Si": 0, "Ga": 0, "chalcogens": {"Se": 100}}, "nominal_atomic_percent": {"As": 26, "Se": 74.0}, "method": "One small cell of this glass, which a learned potential quenched from the melt. r²SCAN-D3 in the DFT code relaxed the atoms without spin, in a cell whose volume the potential had set, and HSE06 was run on the result. A gap lies between a cell's highest filled and lowest empty levels at Γ. The gap without tail states leaves about four orbitals per hundred atoms out of each band. The formation energy is from the elements' crystals, with no correction. The quench is many orders of magnitude faster than any real melt's, and the glass has no hydrogen or pores, so a deposited film may be denser or lighter. This composition may crystallise or unmix when it is really melted. In tests r²SCAN-D3 lowered the potential's resting cells by 20 to 75 meV/atom, so the potential's structures are approximate.", "check_against_measurements": "None of these values has been checked against measurements.", "atoms_in_the_cell": {"As": 20, "Se": 57}, "shows_crystalline_order": false, "formation_energy_ev_per_atom": 0.013, "r2scan_gap_ev": 1.009, "r2scan_gap_without_tail_states_ev": 1.522, "hse06_gap_ev": 1.435, "hse06_gap_without_tail_states_ev": 2.065, "relaxation": {"converged": true, "steps": 22, "energy_change_ev": -3.006, "largest_force_left_ev_per_angstrom": 0.045}, "structure_from_the_learned_potential": {"cubic_cell_side_angstrom": 13.326, "positions_angstrom": {"As": [[4.166, 5.092, 4.164], [4.293, 5.859, 0.131], [10.516, 3.237, 0.423], [8.053, 8.5, 6.758], [7.133, 2.06, 7.795], [7.626, 12.161, 6.371], [10.884, 11.021, 9.713], [3.062, 11.097, 0.933], [11.954, 9.79, 4.401], [5.176, 3.276, 11.514], [3.878, 1.467, 8.751], [13.168, 1.095, 12.718], [11.357, 3.392, 3.971], [9.69, 8.599, 11.945], [6.328, 9.726, 0.022], [1.238, 7.231, 4.47], [0.925, 3.293, 7.998], [9.872, 12.768, 12.316], [4.468, 8.106, 6.241], [3.255, 10.033, 8.9]], "Se": [[0.399, 8.369, 10.346], [0.457, 4.061, 3.294], [8.047, 1.106, 12.244], [3.138, 3.871, 12.684], [11.297, 8.865, 2.268], [11.628, 4.431, 6.183], [11.433, 6.645, 12.926], [7.658, 5.353, 9.125], [11.914, 2.687, 7.706], [9.816, 5.691, 9.986], [4.46, 3.765, 9.244], [4.911, 8.309, 8.627], [9.369, 10.527, 6.707], [1.227, 12.281, 2.007], [1.541, 1.097, 1.154], [4.164, 11.172, 10.852], [6.635, 11.714, 1.4], [7.746, 10.223, 11.468], [1.256, 12.725, 6.093], [3.683, 1.904, 6.342], [8.754, 2.9, 4.444], [1.014, 6.824, 8.659], [1.151, 7.346, 12.375], [6.213, 5.392, 12.084], [8.241, 4.126, 7.204], [11.91, 1.084, 4.342], [6.39, 9.115, 5.135], [12.939, 10.65, 8.5], [5.178, 5.81, 6.248], [12.686, 3.483, 12.731], [11.536, 10.198, 11.912], [4.653, 12.934, 0.946], [8.196, 1.983, 2.387], [13.243, 6.261, 2.664], [12.4, 12.182, 6.768], [1.531, 1.414, 9.375], [3.382, 7.211, 3.306], [9.256, 10.099, 2.113], [3.441, 7.554, 11.929], [9.809, 5.566, 0.846], [9.432, 7.258, 5.148], [10.021, 8.012, 9.616], [5.95, 1.982, 5.659], [0.528, 4.837, 9.821], [8.983, 0.613, 7.269], [6.224, 5.044, 2.848], [9.242, 3.019, 11.661], [4.23, 11.64, 7.346], [11.321, 0.286, 0.75], [11.579, 7.839, 5.841], [2.156, 11.415, 12.038], [0.813, 1.441, 4.948], [7.797, 8.389, 1.425], [6.333, 11.788, 8.395], [11.144, 0.041, 10.345], [6.02, 2.875, 2.003], [0.99, 9.558, 3.955]]}}, "structure_relaxed_by_dft": {"cubic_cell_side_angstrom": 13.326, "positions_angstrom": {"As": [[4.321, 5.098, 4.484], [4.821, 6.428, 0.548], [10.255, 3.229, 0.304], [8.177, 8.457, 6.495], [7.121, 1.881, 7.604], [7.296, 11.744, 5.796], [10.83, 10.991, 9.63], [2.871, 11.317, 0.676], [12.182, 9.886, 4.229], [5.058, 3.552, 12.138], [3.811, 1.708, 9.186], [12.653, 0.84, 12.509], [11.812, 3.39, 3.863], [9.901, 8.12, 11.534], [6.556, 9.447, 13.207], [1.325, 7.025, 4.461], [0.789, 3.361, 8.204], [9.236, 12.467, 12.372], [4.385, 8.369, 6.412], [3.397, 10.299, 9.006]], "Se": [[0.775, 8.271, 10.626], [0.68, 4.021, 3.073], [7.559, 0.966, 12.444], [3.349, 4.555, 0.255], [11.726, 9.23, 1.966], [11.497, 4.252, 6.166], [11.603, 6.672, 12.502], [7.721, 5.056, 9.009], [11.914, 2.548, 7.687], [10.03, 5.393, 9.377], [4.257, 3.978, 9.889], [5.04, 8.559, 8.716], [9.338, 10.586, 6.301], [1.185, 12.513, 1.875], [0.99, 1.286, 0.882], [4.354, 11.321, 10.968], [6.325, 11.251, 1.549], [7.405, 10.259, 11.218], [1.275, 12.393, 5.711], [3.688, 2.523, 6.879], [8.923, 2.001, 4.299], [1.786, 6.686, 9.276], [1.372, 7.651, 12.846], [6.422, 5.498, 12.271], [7.683, 4.076, 6.875], [12.299, 1.11, 4.217], [6.342, 9.178, 5.065], [13.171, 11.302, 9.127], [4.985, 6.079, 6.608], [12.298, 3.278, 12.398], [11.315, 10.083, 11.791], [4.82, 12.8, 0.649], [7.683, 1.432, 2.452], [0.061, 6.223, 2.596], [12.68, 11.693, 6.819], [1.445, 1.454, 9.546], [3.538, 7.107, 3.402], [9.688, 10.382, 1.82], [3.637, 8.243, 12.749], [10.153, 5.608, 0.696], [9.546, 7.301, 4.819], [10.378, 7.698, 9.167], [5.52, 1.467, 5.85], [0.173, 4.999, 9.825], [8.828, 0.636, 6.333], [6.386, 4.837, 3.226], [8.785, 2.816, 11.706], [4.239, 11.924, 7.382], [10.916, 0.109, 0.648], [11.607, 7.962, 5.685], [2.178, 11.977, 11.807], [1.111, 1.382, 5.29], [8.162, 8.588, 1.514], [6.506, 11.847, 8.043], [10.132, 13.228, 10.263], [5.689, 2.785, 2.31], [1.217, 9.409, 4.104]]}}, "run_times": ["a learned potential's quench at 0.5 K/ps in LAMMPS, 4 melts to a run, 4 runs (400 atoms): 5,289 to 5,653 s each on 4 vCPUs (AMD EPYC).", "a learned potential's quench of 6 small cells in LAMMPS (78 atoms): 185 s on 4 vCPUs (AMD EPYC).", "r²SCAN-D3 relaxation, 6 runs (77 to 78 atoms): 193 to 483 s each on 16 vCPUs (AMD EPYC, Intel Xeon).", "r²SCAN-D3 single point, 6 runs (77 to 78 atoms): 11 to 16 s each on 16 vCPUs (AMD EPYC, Intel Xeon).", "HSE06 single point, 6 runs (77 to 78 atoms): 29 to 44 s each on 16 vCPUs (AMD EPYC, Intel Xeon)."]}